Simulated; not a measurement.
{"formula": "Y10NiSi5", "space_group": "Fmm2", "property": "magnetic ground state among collinear orders", "method": {"name": "r²SCAN", "program": "dft", "known_error": "On metals with no moment on V to Ni or in an f shell in our tests, it told rightly whether a magnet has a net moment or is an antiferromagnet in 4 of 7, gave moments to 7 of 18 that have no magnetic order, and made weak magnets' moments several times too large. Its competing phases and elements may have used any of our builds. Put on one zero, their energies agreed within 0.13 meV per atom in nine of ten, but about one magnetic run in fifty ended in another state."}, "notes": ["The moments are spins alone, and a site's is that within a sphere whose radius is about 0.4 of its atom's shortest bond.", "A label such as Y1 counts that element's sites, in the structure's order.", "The polarisation is averaged over about 0.1 eV."], "caution": "Some of these results are doubtful; see the notes after them.", "values": {"magnetic_order": "ferromagnetic", "kind_of_order_is_decided_in_this_method": false, "net_moment_μB_per_formula_unit": 2.01, "magnetisation_T": 0.061, "site_moments_μB": {"Y1": 0.08, "Y2": 0.07, "Y3": 0.12, "Y4": 0.07}, "spin_polarisation_at_fermi_level_percent": 33, "list_of_orders": [{"order": "parallel spins", "energy_meV_per_magnetic_atom": 0}, {"order": "no moments", "energy_meV_per_magnetic_atom": 5.8}]}, "structure": {"cell": {"a": 10.375, "b": 13.903, "c": 10.689}, "sites": [["Y", "8c", 0, 0.1489, 0], ["Y", "8c", 0, 0.1445, 0.3392], ["Y", "8d", 0.2317, 0, 0.9079], ["Y", "16e", 0.1685, 0.1454, 0.6625], ["Ni", "4a", 0, 0, 0.7726], ["Si", "4a", 0, 0, 0.5423], ["Si", "8b", 0.25, 0.25, 0.4153], ["Si", "8d", 0.1208, 0, 0.1675]], "relaxed_in": "r²SCAN", "starting_structure": "a guess, made by putting other elements into another crystal's structure, and relaxing or resizing it with learned potentials"}, "ground_state": {"method": "r²SCAN", "program": "dft", "energy_above_hull_meV_per_atom": 45}, "notes_on_the_results": {"notes": ["By their coarse meshes of k-points, the list's energies can be several meV off.", "The magnetic order is undecided, since the lowest states are too close to rank with confidence. One of them has a net moment of 0.6 μB per formula unit, and the values are for another. DFT often gives a metal weak moments that the real one lacks, so this one's may not be real.", "This is the lowest state found from seven collinear starts. The list's distances and energies, per Y, are from rougher runs with fewer k-points, on the structure relaxed from parallel spins. With the two compared states relaxed and with the full k-points, the best other state lies 4.8 meV per Y higher."]}}